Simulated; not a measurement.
{"reaction": "Sc(Me-amd)3 + SiH4 → Sc(Me-amd)2(SiH3) + HMe-amd", "what": "Silylation in the gas: the SiH3 of SiH4 takes the place of Me-amd on Sc, and that leaves with its H.", "abbreviations": {"HMe-amd": "N,N'-dimethylacetamidine, C4H10N2", "Me-amd": "N,N'-dimethylacetamidinate, C4H9N2"}, "about": "One reaction of two uncharged molecules in the gas. The first is a precursor for atomic layer or chemical vapour deposition, a fragment of one or the product of its earlier exchanges, and the other a co-reactant, etchant, by-product or radical that it may meet. Such reactions run where doses overlap, and are only analogues of those on a surface. The reaction was listed by rule, so the same pair may react faster in another way, and its molecules may never have been made. Each is taken as a monomer, though some, such as BH3 and many of Al's, dimerise. Formulas show which atoms are joined, and no multiple bonds.", "method": {"program": "PySCF 2.15.1, in Gaussian basis sets with density fitting. Elements beyond Kr have scalar-relativistic core potentials, and lighter ones no relativity.", "search": "The learned potential OrbMol-v2 searched each molecule's shapes, conformers and spins. It sought the path from random guesses with the bonds half made, and by drawing the free molecules together, and followed each saddle down on both sides. Isomers of one complex are taken to interconvert freely.", "structures": "The lowest few forms of each molecule and the lowest path's saddles were relaxed in ωB97X-D3(BJ), in def2-TZVP with def2-SVP on C and H. So were that path's intermediates, and the reactants' complex and the deepest one where the potential binds them by over 34 kJ/mol, in one whole spin. That functional also gave the harmonic vibrations (by finite differences), the dipoles, the Mayer bond orders and the Hirshfeld charges, whose free atoms are spherical, spin-restricted Hartree–Fock ones.", "energies": "Single points on those structures in def2-TZVPD, with no counterpoise correction. ωB97M-V is the main method, and each molecule has the spin that is lowest in it. Open shells are unrestricted, and so is a singlet saddle, pair's complex or molecule with a partly filled d shell, where ωB97X-D3(BJ) finds that lower. Those states were tested for stability only in that functional, from which the others start. The d⁰ molecules of Cr, Ru and Os were tested too, unless a doubt says otherwise, but are taken as open shells only where all four functionals prefer that by 8 kJ/mol or more, since exact exchange favours it. Other singlet molecules are restricted and untested. r²SCAN has no exact exchange, and usually puts barriers too low. Spin–orbit coupling is left out, but for the levels of free O, OH and halogen atoms, which are from separate first-order PBE0 runs in our DFT code.", "thermal_terms": "Ideal gases at 1 bar, of rigid rotors with unscaled harmonic vibrations, each in one conformer. The entropy of modes under about 100 cm⁻¹ is damped by Grimme's formula. All the methods share these terms.", "rates": "Transition-state theory from the free reactants over each saddle, with Eckart's tunnelling. That is in series with their meeting, as hard spheres 5 Å across, and with the products' parting, by detailed balance with such a meeting (or for a single product, with its falling apart at kT/h). They're forward rates, in the limit of high pressure, with any complex in a steady state. An error of 10 kJ/mol changes one eightfold at 300 °C. The shared entropies' error can be tenfold too, and isn't in the spread."}, "known_errors": ["Against measurements on small molecules, ωB97M-V missed three of our five marks. Its reaction enthalpies are off by 7 kJ/mol on average (8%) in 27 cases with no transition metal, which passed, and by 20 (24%) in 14 with one, which missed. Its 16 rates of abstraction are off threefold on average, which passed. Its 12 other rates are off twentyfold, and their changes between like cases by 106%, which missed. The worst are its only two of transition metals: Ti(NMe2)4 with NH3 is ten million times too slow, for no known reason, and Fe(CO)4 with H2, which changes spin, 20,000 times too fast. Its 20 activation energies are off by 7 kJ/mol (42%), which missed. In that order CCSD(T), which lacks that Ti case, is off by 6%, 16%, elevenfold, eightfold and 21%. Four more cases have no calculated rate. Nearly all the rates are of silanes and germanes, and none is of Mo, W, Ru, Rh or Ir, nor of an exchange between centres, a silylation, an addition to an oxo or a transfer of O.", "In 47 random cases with a rate, most of them small, a separate search from other random starts gave one over ten times higher in 1 (2%), by 300,000 times, and over ten times lower in 2.", "DFT refines only the potential's lowest saddle for a stage, unless that fails. "], "molecules": {"Sc(Me-amd)3": {"spin": "singlet", "reacting_bonds": ["Sc–N 2.18 Å, order 0.49; summed over that group's 2 donor atoms, 0.99"], "charges_e": ["Sc +0.50"], "dipole_D": 1.21, "symmetry_number": 3}, "SiH4": {"spin": "singlet", "reacting_bonds": ["H–Si 1.48 Å, order 0.96"], "dipole_D": 0.0, "symmetry_number": 12}, "Sc(Me-amd)2(SiH3)": {"spin": "singlet", "reacting_bonds": ["Sc–Si 2.72 Å, order 0.82"], "charges_e": ["Sc +0.51"], "dipole_D": 4.1, "symmetry_number": 1}, "HMe-amd": {"spin": "singlet", "reacting_bonds": ["H–N 1.00 Å, order 0.97"], "dipole_D": 2.53, "symmetry_number": 1}}, "reaction_enthalpy_at_298_K_kJ_mol": {"ωB97M-V": 174.0, "PW6B95-D3(BJ)": 165.4, "PBE0-D3(BJ)": 157.5, "r²SCAN-D4": 171.8, "range": "16.5 kJ/mol, 10% of their mean size", "signs": "agree"}, "of_which_zero_point_kJ_mol": 8.7, "reaction_entropy_at_298_K_J_mol_K": 79.0, "ωB97M-V_reaction_free_energy_at_1_bar_kJ_mol": {"100 °C": 144.2, "200 °C": 135.7, "300 °C": 127.0, "400 °C": 118.3}, "paths": [{"whole_spin": "singlet", "tries": 184, "path": "The lowest found. A lower one may exist.", "stages": [{"imaginary_mode_cm-1": "1154i", "enthalpy_over_the_free_reactants_at_298_K_kJ_mol": {"ωB97M-V": 101.7, "PW6B95-D3(BJ)": 90.3, "PBE0-D3(BJ)": 79.2, "r²SCAN-D4": 80.1, "range": "22.5 kJ/mol, 26% of their mean size", "signs": "agree"}, "of_which_zero_point_kJ_mol": 0.8, "entropy_at_298_K_J_mol_K": -148.1, "parting": ["Sc–N 2.21 Å, order 0.44; summed over that group's 2 donor atoms, 0.69", "H–Si 1.83 Å, order 0.56"], "forming": ["Sc–Si 3.01 Å, order 0.33", "H–N 1.28 Å, order 0.34"], "other_bonds_between_the_two": ["Sc–H 2.16 Å, order 0.15"], "charge_on_the_first_reactants_atoms_e": 0.16, "structure_Å": "Sc 0.00 0.00 0.00; C -0.72 2.79 1.90; H -1.68 3.29 1.67; H 0.07 3.33 1.34; H -0.51 2.93 2.97; N -0.71 1.40 1.50; C -1.57 0.53 2.03; C -2.58 0.95 3.08; H -3.17 0.11 3.44; H -2.06 1.42 3.93; H -3.26 1.71 2.66; N -1.49 -0.69 1.53; C -2.37 -1.76 1.90; H -3.44 -1.55 1.66; H -2.32 -2.02 2.97; H -2.09 -2.66 1.33; C 3.20 0.96 -1.05; H 4.06 0.35 -1.36; H 2.81 1.46 -1.94; H 3.57 1.75 -0.37; N 2.15 0.16 -0.45; C 2.44 -0.69 0.54; C 3.83 -0.85 1.09; H 4.51 -1.21 0.30; H 4.21 0.13 1.43; H 3.86 -1.55 1.93; N 1.38 -1.36 0.98; C 1.42 -2.23 2.12; H 1.77 -1.73 3.05; H 0.40 -2.60 2.32; H 2.06 -3.12 1.96; C -0.18 -2.55 -2.23; H 0.90 -2.61 -2.07; H -0.36 -2.60 -3.32; H -0.64 -3.44 -1.76; N -0.65 -1.31 -1.65; C -1.90 -0.92 -1.71; C -3.05 -1.72 -2.26; H -2.71 -2.64 -2.74; H -3.62 -1.12 -2.99; H -3.74 -1.98 -1.44; N -2.09 0.30 -1.18; C -3.38 0.85 -0.84; H -3.23 1.90 -0.55; H -4.09 0.83 -1.68; H -3.84 0.33 0.02; Si 0.08 2.45 -1.75; H 0.80 2.33 -3.06; H -1.16 1.14 -1.42; H -0.89 3.59 -1.95; H 1.09 3.02 -0.80"}], "lowest_complexes_found": [{"what": "the products' complex", "enthalpy_over_the_free_reactants_at_298_K_kJ_mol": {"ωB97M-V": 61.4, "PW6B95-D3(BJ)": 57.6, "PBE0-D3(BJ)": 50.8, "r²SCAN-D4": 65.0, "range": "14.2 kJ/mol, 24% of their mean size", "signs": "agree"}, "entropy_at_298_K_J_mol_K": -139.0, "parting": ["Sc–N 2.26 Å, order 0.34", "H–Si 2.78 Å, order 0.02"], "forming": ["Sc–Si 2.78 Å, order 0.75", "H–N 1.01 Å, order 0.91"], "charge_on_the_first_reactants_atoms_e": 0.28}]}], "rates": {"°C": [100, 200, 300, 400], "log10_rate_constant_cm3_per_molecule_and_s": {"ωB97M-V": [-29.8, -25.2, -23.0, -21.4], "PW6B95-D3(BJ)": [-28.5, -24.0, -22.0, -20.6], "PBE0-D3(BJ)": [-27.4, -23.0, -21.0, -19.7], "r²SCAN-D4": [-29.4, -24.2, -21.2, -19.8], "range": [2.4, 2.2, 2.0, 1.7]}, "ωB97M-V_log10_chance_per_collision": [-20.4, -15.9, -13.7, -12.2], "ωB97M-V_limited_at_300_°C_by": "a saddle", "ωB97M-V_tunnelling_factor_at_the_highest_saddle": [1.0, 1.0, 1.0, 1.0]}, "run_times": ["search over shapes, conformers and spins, with the learned potential OrbMol-v2, 2 runs (35 to 46 atoms): 158 to 242 s each on 16 vCPUs (AMD EPYC).", "ωB97X-D3(BJ) relaxations and vibrations, and single points in four functionals, in PySCF (46 atoms): 16,553 s on 32 vCPUs (AMD EPYC).", "search over shapes, conformers and spins, with the learned potential OrbMol-v2, 2 runs (5 to 16 atoms): 13 to 56 s each on 4 vCPUs (AMD EPYC, Intel Xeon).", "ωB97X-D3(BJ) relaxations and vibrations, and single points in four functionals, in PySCF (5 atoms): 24 s on 4 vCPUs (AMD EPYC).", "ωB97X-D3(BJ) relaxations and vibrations, and single points in four functionals, in PySCF (35 atoms): 5,986 s on 16 vCPUs (AMD EPYC).", "ωB97X-D3(BJ) relaxations and vibrations, and single points in four functionals, in PySCF (16 atoms): 518 s on 8 vCPUs (Intel Xeon).", "search for a reaction's path, with the learned potential OrbMol-v2 (51 atoms): 4,408 s on 16 vCPUs (AMD EPYC).", "ωB97X-D3(BJ) saddle search and vibrations, and single points in four functionals, in PySCF (51 atoms): 27,980 s on 32 vCPUs (Intel Xeon).", "ωB97X-D3(BJ) relaxation of a complex, its vibrations, and single points in four functionals, in PySCF (51 atoms): 22,637 s on 32 vCPUs (AMD EPYC).", "search for a reaction's path, with the learned potential OrbMol-v2 (51 atoms): 4,256 s on 32 vCPUs (AMD EPYC)."]}